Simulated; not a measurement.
{"formula": "Y5Ni2Al3", "space_group": "Cmcm", "property": "Bader charges", "method": {"name": "r²SCAN, with Bader's analysis of the density", "program": "our DFT code", "known_error": "In our tests on over 100 crystals, our DFT code's and VASP's mean charges of an element differed by 0.01 e in the median, and by about 0.3 e at most, in perchlorates, where our DFT code's match a calculation with all the electrons."}, "notes": ["Sites are numbered by element in the order of the structure's list, and are given only where an element's atoms differ by 0.05 e or more.", "A Bader charge is not an oxidation state: in a salt it's usually smaller, and in an alloy it also counts how the atoms share the space.", "Our own script averages the atoms' charges, and gives any maximum of the density on a bond between two like atoms of a non-metal or metalloid to those atoms.", "Electrons between the atoms, as in an electride, count as an atom's unless the density has a maximum there."], "structure": {"cell": {"a": 13.583, "b": 6.643, "c": 10.11}, "sites": [["Y", "4c", 0, 0.1141, 0.25], ["Y", "8e", 0.3765, 0, 0], ["Y", "8g", 0.2199, 0.7714, 0.25], ["Ni", "8f", 0, 0.1743, 0.5583], ["Al", "4c", 0, 0.6115, 0.25], ["Al", "8e", 0.1506, 0, 0]], "relaxed_in": "r²SCAN", "starting_structure": "a guess, made by putting other elements into another crystal's structure, and relaxing or resizing it with learned potentials"}, "values": {"mean_charges_e": {"Y": 1.3, "Ni": -2.31, "Al": -0.62}, "charges_of_unlike_sites_e": {"Y1": 1.56, "Y2": 1.37, "Y3": 1.1, "Al1": -0.38, "Al2": -0.74}, "mean_basin_volumes_Å3": {"Y": 19.6, "Ni": 25.4, "Al": 26.5}}, "ground_state": {"method": "r²SCAN", "program": "our DFT code", "energy_above_hull_meV_per_atom": 21, "magnetic_order": "none"}, "run_times": {"this_property": ["Our DFT code, r²SCAN single point with Bader charges (20 atoms, 192 k-points): 27 s on 16 vCPUs (AMD EPYC)."]}}